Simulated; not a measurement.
{"series": "Ordered monolayers: R = phenyl; bare Ta(110); 3.72 molecules per nm²", "what_changes": "the head", "about": "These values are gathered from the members' own records, and the series may have further members that aren't given here. A pair of members is compared in the methods that have both. The methods disagree on it if two put it in opposite orders, each by more than any stated margin, and it's otherwise too close to tell if one is within that margin. Signs are counted likewise. A percentage is null where the mean size is within the margin. Agreement between methods doesn't show that they're right.", "quantities": [{"quantity": "the energy of the equation, per molecule, in eV", "methods_and_checks": ["Plane-wave PAW DFT in VASP 6.6.1, at 0 K with no vibrations. rev-vdW-DF2 relaxed the structures, and r²SCAN+rVV10, optB88-vdW and BEEF-vdW are single points on those. These calculations missed our marks against measured monolayers, as their changes of work function are off by 69 to 87%, mostly too negative, and their energies are unchecked. A second, harder search of 55 random layers found a packing over 0.1 eV lower for 3 of them, by up to 0.3 eV (16%). It moved their changes of work function, which depend strongly on the packing, by about 0.14 eV (12%) on average, and by up to 1.6 eV."], "members": [{"member": "R–COOH → RCOO* + ½ H₂", "note": "A carboxylate has bent over, and binds through its carbon too, with two single C–O bonds. Its dipole is unlike the upright form's.", "rev-vdW-DF2": -3.68, "r²SCAN+rVV10": -4.1, "optB88-vdW": -3.81, "BEEF-vdW": -3.09}, {"member": "R–C≡CH → RCC* + ½ H₂", "rev-vdW-DF2": -4.26, "r²SCAN+rVV10": -4.72, "optB88-vdW": -4.21, "BEEF-vdW": -3.79}, {"member": "R–NH₂ → RNH₂*", "note": "A ring has leant over, and binds the metal through its own carbons, so its values are unlike an upright layer's, which in BEEF-vdW is often the lower.", "rev-vdW-DF2": -1.72, "r²SCAN+rVV10": -2.02, "optB88-vdW": -1.63, "BEEF-vdW": -1.0}, {"member": "R–OH → RO* + ½ H₂", "note": "A ring has leant over, and binds the metal through its own carbons, so its values are unlike an upright layer's, which in BEEF-vdW is often the lower.", "rev-vdW-DF2": -2.86, "r²SCAN+rVV10": -3.22, "optB88-vdW": -2.81, "BEEF-vdW": -2.16}, {"member": "R–PO(OH)₂ → RPO₃* + H₂", "rev-vdW-DF2": -4.37, "r²SCAN+rVV10": -4.82, "optB88-vdW": -4.61, "BEEF-vdW": -3.96}, {"member": "R–PO(OH)₂ → RPO₃H* + ½ H₂", "note": "A ring has leant over, and binds the metal through its own carbons, so its values are unlike an upright layer's, which in BEEF-vdW is often the lower.", "rev-vdW-DF2": -4.05, "r²SCAN+rVV10": -4.51, "optB88-vdW": -4.09, "BEEF-vdW": -3.15}, {"member": "R–SH → RS* + ½ H₂", "note": "A ring has leant over, and binds the metal through its own carbons, so its values are unlike an upright layer's, which in BEEF-vdW is often the lower. Another packing fell 0.41 eV a molecule lower in rev-vdW-DF2, as its S–C bond parted, so this layer may not last.", "rev-vdW-DF2": -3.45, "r²SCAN+rVV10": -3.86, "optB88-vdW": -3.29, "BEEF-vdW": -2.69}, {"member": "R–SO₃H → RSO₃* + ½ H₂", "note": "A ring has leant over, and binds the metal through its own carbons, so its values are unlike an upright layer's, which in BEEF-vdW is often the lower.", "rev-vdW-DF2": -3.6, "r²SCAN+rVV10": -4.03, "optB88-vdW": -3.66, "BEEF-vdW": -2.8}], "agreement": {"margin": 0.1, "all methods": {"on_each_member's_sign": {"agree": 8, "disagree": 0}, "on_each_pair's_order": {"agree": 25, "disagree": 0, "too_close_to_tell": 3}}, "r²SCAN+rVV10 against rev-vdW-DF2": {"on_each_member's_sign": {"agree": 8, "disagree": 0}, "on_each_pair's_order": {"agree": 26, "disagree": 0, "too_close_to_tell": 2}, "mean_difference": -0.411, "mean_absolute_difference_as_percent_of_the_mean_size": 11.8, "mean_absolute_difference_in_changes_between_members_as_percent_of_their_mean_size": 6.4}, "optB88-vdW against rev-vdW-DF2": {"on_each_member's_sign": {"agree": 8, "disagree": 0}, "on_each_pair's_order": {"agree": 27, "disagree": 0, "too_close_to_tell": 1}, "mean_difference": -0.015, "mean_absolute_difference_as_percent_of_the_mean_size": 2.9, "mean_absolute_difference_in_changes_between_members_as_percent_of_their_mean_size": 15.7}, "BEEF-vdW against rev-vdW-DF2": {"on_each_member's_sign": {"agree": 8, "disagree": 0}, "on_each_pair's_order": {"agree": 26, "disagree": 0, "too_close_to_tell": 2}, "mean_difference": 0.669, "mean_absolute_difference_as_percent_of_the_mean_size": 19.1, "mean_absolute_difference_in_changes_between_members_as_percent_of_their_mean_size": 20.5}}}, {"quantity": "the change of work function, in eV", "methods_and_checks": ["Plane-wave PAW DFT in VASP 6.6.1, at 0 K with no vibrations. rev-vdW-DF2 relaxed the structures, and r²SCAN+rVV10, optB88-vdW and BEEF-vdW are single points on those. These calculations missed our marks against measured monolayers, as their changes of work function are off by 69 to 87%, mostly too negative, and their energies are unchecked. A second, harder search of 55 random layers found a packing over 0.1 eV lower for 3 of them, by up to 0.3 eV (16%). It moved their changes of work function, which depend strongly on the packing, by about 0.14 eV (12%) on average, and by up to 1.6 eV."], "members": [{"member": "R–COOH → RCOO* + ½ H₂", "note": "A carboxylate has bent over, and binds through its carbon too, with two single C–O bonds. Its dipole is unlike the upright form's.", "rev-vdW-DF2": -1.29, "r²SCAN+rVV10": -1.44, "optB88-vdW": -1.23, "BEEF-vdW": -1.19}, {"member": "R–C≡CH → RCC* + ½ H₂", "rev-vdW-DF2": -0.83, "r²SCAN+rVV10": -0.94, "optB88-vdW": -0.79, "BEEF-vdW": -0.73}, {"member": "R–NH₂ → RNH₂*", "note": "A ring has leant over, and binds the metal through its own carbons, so its values are unlike an upright layer's, which in BEEF-vdW is often the lower.", "rev-vdW-DF2": -2.08, "r²SCAN+rVV10": -2.27, "optB88-vdW": -2.05, "BEEF-vdW": -1.97}, {"member": "R–OH → RO* + ½ H₂", "note": "A ring has leant over, and binds the metal through its own carbons, so its values are unlike an upright layer's, which in BEEF-vdW is often the lower.", "rev-vdW-DF2": -1.87, "r²SCAN+rVV10": -2.05, "optB88-vdW": -1.83, "BEEF-vdW": -1.76}, {"member": "R–PO(OH)₂ → RPO₃* + H₂", "rev-vdW-DF2": -2.73, "r²SCAN+rVV10": -2.98, "optB88-vdW": -2.7, "BEEF-vdW": -2.64}, {"member": "R–PO(OH)₂ → RPO₃H* + ½ H₂", "note": "A ring has leant over, and binds the metal through its own carbons, so its values are unlike an upright layer's, which in BEEF-vdW is often the lower.", "rev-vdW-DF2": -0.99, "r²SCAN+rVV10": -1.14, "optB88-vdW": -0.93, "BEEF-vdW": -0.88}, {"member": "R–SH → RS* + ½ H₂", "note": "A ring has leant over, and binds the metal through its own carbons, so its values are unlike an upright layer's, which in BEEF-vdW is often the lower. Another packing fell 0.41 eV a molecule lower in rev-vdW-DF2, as its S–C bond parted, so this layer may not last.", "rev-vdW-DF2": -1.9, "r²SCAN+rVV10": -2.08, "optB88-vdW": -1.85, "BEEF-vdW": -1.79}, {"member": "R–SO₃H → RSO₃* + ½ H₂", "note": "A ring has leant over, and binds the metal through its own carbons, so its values are unlike an upright layer's, which in BEEF-vdW is often the lower.", "rev-vdW-DF2": -0.09, "r²SCAN+rVV10": -0.2, "optB88-vdW": -0.03, "BEEF-vdW": 0.03}], "agreement": {"margin": 0.3, "all methods": {"on_each_member's_sign": {"agree": 7, "disagree": 0, "too_close_to_tell": 1}, "on_each_pair's_order": {"agree": 23, "disagree": 0, "too_close_to_tell": 5}}, "r²SCAN+rVV10 against rev-vdW-DF2": {"on_each_member's_sign": {"agree": 7, "disagree": 0, "too_close_to_tell": 1}, "on_each_pair's_order": {"agree": 23, "disagree": 0, "too_close_to_tell": 5}, "mean_difference": -0.165, "mean_absolute_difference_as_percent_of_the_mean_size": 11.2, "mean_absolute_difference_in_changes_between_members_as_percent_of_their_mean_size": 5.3}, "optB88-vdW against rev-vdW-DF2": {"on_each_member's_sign": {"agree": 7, "disagree": 0, "too_close_to_tell": 1}, "on_each_pair's_order": {"agree": 23, "disagree": 0, "too_close_to_tell": 5}, "mean_difference": 0.0462, "mean_absolute_difference_as_percent_of_the_mean_size": 3.1, "mean_absolute_difference_in_changes_between_members_as_percent_of_their_mean_size": 1.5}, "BEEF-vdW against rev-vdW-DF2": {"on_each_member's_sign": {"agree": 7, "disagree": 0, "too_close_to_tell": 1}, "on_each_pair's_order": {"agree": 23, "disagree": 0, "too_close_to_tell": 5}, "mean_difference": 0.106, "mean_absolute_difference_as_percent_of_the_mean_size": 7.2, "mean_absolute_difference_in_changes_between_members_as_percent_of_their_mean_size": 1.0}}}]}